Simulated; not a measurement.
{"formula": "RaSiN2", "space_group": "Cmce", "property": "effective masses", "method": {"name": "r²SCAN without spin–orbit coupling or phonons, as the bare bands' conductivity masses, averaged over each edge's carriers at 300 K", "program": "The DFT code and BoltzTraP2 26.3.1", "known_error": "In our tests against HSE06 with spin–orbit coupling, r²SCAN's mean masses were 8% off for the electrons of 12 semiconductors and 13% off for the holes of nine, which were mostly too light."}, "notes": ["A carrier's mass is the harmonic mean over directions.", "The distance to the next band is the least at one k-point, among the states within 0.1 eV of the edge.", "Coordinates of k are in the reciprocal axes of the conventional cell.", "The remaining notes are on the crystal's structure and ground state.", "Nearly all the compounds of Ra from which the hull is built are copies of like elements' compounds, so a missing competing phase is likelier than usual.", "The gap in r²SCAN is typically 20 to 30% too narrow, by our tests."], "structure": {"cell": {"a": 5.674, "b": 11.75, "c": 7.762}, "sites": [["Ra", "8f", 0, 0.1615, 0.0629], ["Si", "8f", 0, 0.0453, 0.6398], ["N", "8e", 0.25, 0.4133, 0.25], ["N", "8f", 0, 0.0998, 0.4264]], "relaxed_in": "r²SCAN", "starting_structure": "a guess, made by putting other elements into another crystal's structure, with its cell estimated from like compounds, by learned potentials and a fit to DFT's volumes"}, "values": {"electron_mass_mₑ": 0.31, "electron_masses_by_direction_mₑ": {"along b": 0.21, "along c": 0.39, "along a": 0.41}, "electron_density_of_states_mass_mₑ": 0.31, "effective_density_of_conduction_states_at_300_K_per_cm3": 4.4e+18, "conduction_bottom_at": "Γ", "distance_to_the_next_conduction_band_eV": 0.54, "hole_mass_mₑ": 1.6, "hole_masses_by_direction_mₑ": {"along a": 0.66, "along c": 3.1, "along b": 15}, "hole_density_of_states_mass_mₑ": 4.8, "effective_density_of_valence_states_at_300_K_per_cm3": 2.6e+20, "valence_top_at": "zone-boundary point k = (0, 1, 0)", "distance_to_the_next_valence_band_eV": 0.0}, "ground_state": {"method": "r²SCAN", "program": "dft", "energy_above_hull_meV_per_atom": 0, "magnetic_order": "none"}, "run_times": {"this_property": ["r²SCAN single point with band energies, 6 runs (16 atoms, 45 k-points): from 7 s (bands at 84 k-points) to 35 s (bands at 320 k-points) on 16 vCPUs, summing to 1.7 min.", "BoltzTraP2, band interpolation and Boltzmann transport (16 atoms, 4 bands, 529 irreducible k-points): 18 s on 4 vCPUs (AMD EPYC).", "Together these used 29 vCPU-minutes."]}}